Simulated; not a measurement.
{"series": "Re clusters on β-Si₃N₄(10-10) with 4.5 NH₂ and 4.5 NH per nm²", "what_changes": "the number of atoms", "about": "These values are gathered from the members' own records, and the series may have further members that aren't given here. A pair of members is compared in the methods that have both. The methods disagree on it if two put it in opposite orders, each by more than any stated margin, and it's otherwise too close to tell if one is within that margin. Signs are counted likewise. A percentage is null where the mean size is within the margin. Agreement between methods doesn't show that they're right.", "quantities": [{"quantity": "heaped less flat, for the whole cluster (positive if flat is lower), in eV", "methods_and_checks": ["Slab DFT in our DFT code, on the lowest flat and heaped clusters that a search with learned potentials and DFT found. Each semilocal method relaxed those, and any hybrid's or VASP's values are single points. A positive binding is a gain. One that breaks or much stretches a bond of the slab counts as reacted, and is used only where no other was found, or where most clusters react. A cluster is heaped if an atom sits on top of others, or stands over 1.2 Å above one and clearly further from the slab, so an upright one counts. Any other is called flat, and can be tilted, puckered or even three-dimensional. Either may be a saddle. This method missed our own marks against measurements. In r²SCAN+rVV10, dimers' binding on metals had a median error of 47% (0.09 eV; always guessing the measured median gives 34%), too strong in 6 of 14, with the right sign in 10 of 11 changes over 0.1 eV. Lone atoms' binding, nearly all on metals, had a median error of 26% (0.53 eV; always guessing the measured median gives 15%), too strong in 21 of 26, with the right sign in 48 of 62 changes over 0.1 eV. Whether the flat cluster of six is the lower gave the observed wetting in 50 of 59 pairs, and wrongly said 'wets' in 9 and 'does not wet' in 0, while guessing that metals alone are wetted gets 50. No nitride, silica or passivated face was among these. The search can miss a form's lowest cluster, and the slab, its mesh or a sheet's cell can be too small. A search of twice the effort from another seed, on 25 random pairs whose surface mostly stays intact, ended over 0.1 eV lower for 8 of 129 structures and as much higher for 1 (by at most 1.2 eV, or 11% of that one's binding against free atoms). It found 6 forms that the first hadn't, and missed 3. With a denser mesh (and a metal one layer thicker) or a wider sheet, the binding per atom of 12 clusters of four against free atoms moved by at most 0.09 eV (2%). Heaped less flat moved by at most 0.11 eV (10% of its mean size), but for one case whose new search missed the lowest heap, by 2.0 eV."], "members": [{"member": "2 atoms", "note": "Its flat form's atoms differ in height by 1.5 Å, so that form isn't a level layer. Its own record lists doubts.", "r²SCAN+rVV10": 0.21, "PBEsol": 0.17, "rev-vdW-DF2": -0.03, "HSE06+D3(BJ)": 0.11}, {"member": "3 atoms", "note": "Its flat form's atoms differ in height by 1.0 Å, so that form isn't a level layer. Its heaped form reaches 0.9 Å deeper than the flat one, into the surface or a hollow of it, and so isn't a mound on top. A reacted structure lies 1.4 eV lower in r²SCAN+rVV10. Its own record lists doubts.", "r²SCAN+rVV10": 0.02, "PBEsol": -0.23, "rev-vdW-DF2": -0.04}, {"member": "4 atoms", "note": "A reacted structure lies 0.9 eV lower in r²SCAN+rVV10. Its own record lists doubts.", "r²SCAN+rVV10": -0.68, "PBEsol": -0.85, "rev-vdW-DF2": -0.66, "HSE06+D3(BJ)": -0.78}, {"member": "5 atoms", "note": "A reacted structure lies 3.6 eV lower in r²SCAN+rVV10. Its own record lists doubts.", "r²SCAN+rVV10": -2.92}, {"member": "6 atoms", "note": "Its own record lists doubts.", "r²SCAN+rVV10": -4.81, "PBEsol": -4.95, "rev-vdW-DF2": -4.41, "HSE06+D3(BJ)": -4.72}], "agreement": {"margin": 0.05, "all methods": {"on_each_member's_sign": {"agree": 2, "disagree": 0, "too_close_to_tell": 2}, "on_each_pair's_order": {"agree": 5, "disagree": 0, "too_close_to_tell": 1}}, "PBEsol against r²SCAN+rVV10": {"on_each_member's_sign": {"agree": 3, "disagree": 0, "too_close_to_tell": 1}, "on_each_pair's_order": {"agree": 6, "disagree": 0}, "mean_difference": -0.15, "mean_absolute_difference_as_percent_of_the_mean_size": 10.5, "mean_absolute_difference_in_changes_between_members_as_percent_of_their_mean_size": 4.2}, "rev-vdW-DF2 against r²SCAN+rVV10": {"on_each_member's_sign": {"agree": 2, "disagree": 0, "too_close_to_tell": 2}, "on_each_pair's_order": {"agree": 5, "disagree": 0, "too_close_to_tell": 1}, "mean_difference": 0.03, "mean_absolute_difference_as_percent_of_the_mean_size": 12.6, "mean_absolute_difference_in_changes_between_members_as_percent_of_their_mean_size": 12.7}, "HSE06+D3(BJ) against r²SCAN+rVV10": {"on_each_member's_sign": {"agree": 3, "disagree": 0}, "on_each_pair's_order": {"agree": 3, "disagree": 0}, "mean_difference": -0.0367, "mean_absolute_difference_as_percent_of_the_mean_size": 5.1, "mean_absolute_difference_in_changes_between_members_as_percent_of_their_mean_size": 3.8}}}, {"quantity": "binding of the last atom, against a lone adatom, in eV", "methods_and_checks": ["Slab DFT in our DFT code, on the lowest flat and heaped clusters that a search with learned potentials and DFT found. Each semilocal method relaxed those, and any hybrid's or VASP's values are single points. A positive binding is a gain. One that breaks or much stretches a bond of the slab counts as reacted, and is used only where no other was found, or where most clusters react. A cluster is heaped if an atom sits on top of others, or stands over 1.2 Å above one and clearly further from the slab, so an upright one counts. Any other is called flat, and can be tilted, puckered or even three-dimensional. Either may be a saddle. This method missed our own marks against measurements. In r²SCAN+rVV10, dimers' binding on metals had a median error of 47% (0.09 eV; always guessing the measured median gives 34%), too strong in 6 of 14, with the right sign in 10 of 11 changes over 0.1 eV. Lone atoms' binding, nearly all on metals, had a median error of 26% (0.53 eV; always guessing the measured median gives 15%), too strong in 21 of 26, with the right sign in 48 of 62 changes over 0.1 eV. Whether the flat cluster of six is the lower gave the observed wetting in 50 of 59 pairs, and wrongly said 'wets' in 9 and 'does not wet' in 0, while guessing that metals alone are wetted gets 50. No nitride, silica or passivated face was among these. The search can miss a form's lowest cluster, and the slab, its mesh or a sheet's cell can be too small. A search of twice the effort from another seed, on 25 random pairs whose surface mostly stays intact, ended over 0.1 eV lower for 8 of 129 structures and as much higher for 1 (by at most 1.2 eV, or 11% of that one's binding against free atoms). It found 6 forms that the first hadn't, and missed 3. With a denser mesh (and a metal one layer thicker) or a wider sheet, the binding per atom of 12 clusters of four against free atoms moved by at most 0.09 eV (2%). Heaped less flat moved by at most 0.11 eV (10% of its mean size), but for one case whose new search missed the lowest heap, by 2.0 eV."], "members": [{"member": "2 atoms", "note": "Its flat form's atoms differ in height by 1.5 Å, so that form isn't a level layer. Its own record lists doubts.", "r²SCAN+rVV10": 4.02, "PBEsol": 5.75, "rev-vdW-DF2": 4.98, "HSE06+D3(BJ)": 3.36}, {"member": "3 atoms", "note": "Its flat form's atoms differ in height by 1.0 Å, so that form isn't a level layer. Its heaped form reaches 0.9 Å deeper than the flat one, into the surface or a hollow of it, and so isn't a mound on top. A reacted structure lies 1.4 eV lower in r²SCAN+rVV10. Its own record lists doubts.", "r²SCAN+rVV10": 4.14, "PBEsol": 5.09, "rev-vdW-DF2": 4.67}, {"member": "4 atoms", "note": "A reacted structure lies 0.9 eV lower in r²SCAN+rVV10. Its own record lists doubts.", "r²SCAN+rVV10": 5.44, "PBEsol": 6.31, "rev-vdW-DF2": 5.97}, {"member": "5 atoms", "note": "A reacted structure lies 3.6 eV lower in r²SCAN+rVV10. Its own record lists doubts.", "r²SCAN+rVV10": 4.68, "PBEsol": 5.77, "rev-vdW-DF2": 5.11}, {"member": "6 atoms", "note": "Its own record lists doubts.", "r²SCAN+rVV10": 6.79, "PBEsol": 7.73, "rev-vdW-DF2": 7.13}], "agreement": {"margin": 0.05, "all methods": {"on_each_member's_sign": {"agree": 5, "disagree": 0}, "on_each_pair's_order": {"agree": 8, "disagree": 1, "too_close_to_tell": 1}}, "PBEsol against r²SCAN+rVV10": {"on_each_member's_sign": {"agree": 5, "disagree": 0}, "on_each_pair's_order": {"agree": 8, "disagree": 1, "too_close_to_tell": 1}, "mean_difference": 1.12, "mean_absolute_difference_as_percent_of_the_mean_size": 22.3, "mean_absolute_difference_in_changes_between_members_as_percent_of_their_mean_size": 27.3}, "rev-vdW-DF2 against r²SCAN+rVV10": {"on_each_member's_sign": {"agree": 5, "disagree": 0}, "on_each_pair's_order": {"agree": 9, "disagree": 1}, "mean_difference": 0.558, "mean_absolute_difference_as_percent_of_the_mean_size": 11.1, "mean_absolute_difference_in_changes_between_members_as_percent_of_their_mean_size": 19.6}}}, {"quantity": "energy per atom over the bulk metal, in eV", "methods_and_checks": ["Slab DFT in our DFT code, on the lowest flat and heaped clusters that a search with learned potentials and DFT found. Each semilocal method relaxed those, and any hybrid's or VASP's values are single points. A positive binding is a gain. One that breaks or much stretches a bond of the slab counts as reacted, and is used only where no other was found, or where most clusters react. A cluster is heaped if an atom sits on top of others, or stands over 1.2 Å above one and clearly further from the slab, so an upright one counts. Any other is called flat, and can be tilted, puckered or even three-dimensional. Either may be a saddle. This method missed our own marks against measurements. In r²SCAN+rVV10, dimers' binding on metals had a median error of 47% (0.09 eV; always guessing the measured median gives 34%), too strong in 6 of 14, with the right sign in 10 of 11 changes over 0.1 eV. Lone atoms' binding, nearly all on metals, had a median error of 26% (0.53 eV; always guessing the measured median gives 15%), too strong in 21 of 26, with the right sign in 48 of 62 changes over 0.1 eV. Whether the flat cluster of six is the lower gave the observed wetting in 50 of 59 pairs, and wrongly said 'wets' in 9 and 'does not wet' in 0, while guessing that metals alone are wetted gets 50. No nitride, silica or passivated face was among these. The search can miss a form's lowest cluster, and the slab, its mesh or a sheet's cell can be too small. A search of twice the effort from another seed, on 25 random pairs whose surface mostly stays intact, ended over 0.1 eV lower for 8 of 129 structures and as much higher for 1 (by at most 1.2 eV, or 11% of that one's binding against free atoms). It found 6 forms that the first hadn't, and missed 3. With a denser mesh (and a metal one layer thicker) or a wider sheet, the binding per atom of 12 clusters of four against free atoms moved by at most 0.09 eV (2%). Heaped less flat moved by at most 0.11 eV (10% of its mean size), but for one case whose new search missed the lowest heap, by 2.0 eV."], "members": [{"member": "2 atoms", "note": "Its flat form's atoms differ in height by 1.5 Å, so that form isn't a level layer. Its own record lists doubts.", "r²SCAN+rVV10": 5.19, "PBEsol": 5.24, "rev-vdW-DF2": 5.01}, {"member": "3 atoms", "note": "Its flat form's atoms differ in height by 1.0 Å, so that form isn't a level layer. Its heaped form reaches 0.9 Å deeper than the flat one, into the surface or a hollow of it, and so isn't a mound on top. A reacted structure lies 1.4 eV lower in r²SCAN+rVV10. Its own record lists doubts.", "r²SCAN+rVV10": 4.48, "PBEsol": 4.5, "rev-vdW-DF2": 4.28}, {"member": "4 atoms", "note": "A reacted structure lies 0.9 eV lower in r²SCAN+rVV10. Its own record lists doubts.", "r²SCAN+rVV10": 3.8, "PBEsol": 3.82, "rev-vdW-DF2": 3.6}, {"member": "5 atoms", "note": "A reacted structure lies 3.6 eV lower in r²SCAN+rVV10. Its own record lists doubts.", "r²SCAN+rVV10": 3.54, "PBEsol": 3.53, "rev-vdW-DF2": 3.35}, {"member": "6 atoms", "note": "Its own record lists doubts.", "r²SCAN+rVV10": 3.02, "PBEsol": 3.0, "rev-vdW-DF2": 2.86}], "agreement": {"margin": 0.04, "all methods": {"on_each_member's_sign": {"agree": 5, "disagree": 0}, "on_each_pair's_order": {"agree": 10, "disagree": 0}}, "PBEsol against r²SCAN+rVV10": {"on_each_member's_sign": {"agree": 5, "disagree": 0}, "on_each_pair's_order": {"agree": 10, "disagree": 0}, "mean_difference": 0.012, "mean_absolute_difference_as_percent_of_the_mean_size": 0.6, "mean_absolute_difference_in_changes_between_members_as_percent_of_their_mean_size": 3.2}, "rev-vdW-DF2 against r²SCAN+rVV10": {"on_each_member's_sign": {"agree": 5, "disagree": 0}, "on_each_pair's_order": {"agree": 10, "disagree": 0}, "mean_difference": -0.186, "mean_absolute_difference_as_percent_of_the_mean_size": 4.6, "mean_absolute_difference_in_changes_between_members_as_percent_of_their_mean_size": 1.9}}}]}